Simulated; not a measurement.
{"subject": "a clean grain boundary", "material": "ZrN (rock salt)", "boundary": "Σ21 (4-21)[11-2] symmetric tilt boundary", "method": "Plane-wave PAW DFT in our DFT code, at 0 K, without vibrations or spin–orbit coupling. The cell is a periodic bicrystal of 96 atoms, with two equivalent boundaries about 13 Å apart. r²SCAN relaxed its atoms (to 0.01 eV/Å, from a shaken start in place of the program's test for saddles) and its third vector, with the other two held at r²SCAN's bulk lattice. The boundary's energy is the bicrystal's excess over the perfect crystal, on the same k-points in the plane. The work of separation is the energy to part one boundary into two faces in the same repeat, so it has no plastic work and no larger reconstruction. The faces are as the cut leaves them, and may keep part of the boundary. r²SCAN relaxed the faces on a coarser mesh, and their energy is on the bicrystal's. The values in PBEsol and RPBE are single points on r²SCAN's structures, scaled evenly to each method's own bulk volume. The bicrystal's mesh has 72 k-points, a Gaussian smearing of 0.15 eV is extrapolated to none, and the smooth cutoff's middle is 510 eV in r²SCAN, 480 eV in PBEsol and 480 eV in RPBE. The search for lower electronic states was on for these energies.", "search": "Potentials only proposed the structures. 356 trials, many with annealing, varied the grains' slide and the boundary's number of atoms, in repeats of up to 2 coincidence cells, at the crystal's own composition. Most ran on the learned potential NEP89, and the learned potential PET-MAD ranked the best. The first two searches, which were independent, ended on the same energy. r²SCAN relaxed 4 candidates, and this is the lowest that ended soundly, or the simplest within 0.003 J/m² plus 0.7% of it. The cut is the weakest that the potential found among 65 flat and wavy ones.", "lab_check": "Our energies of conducting compounds' boundaries have no lab check, as we found no usable measurement.", "our_tests": "These are of samples from all our crystals. Of 62 boundaries searched again, about three times as long and from other seeds, 4 fell by 3 to 5% in energy and no other by over 1%. In 30, grains 1.7 times as thick changed the energy by 1.3% on average (at most 6.5%), and the excess volume by 0.03 Å (10% of its mean). Relaxing 13 again, with no symmetry and the program's own tolerances and test for saddles, left 12 within 0.5%, while one grain of the other transformed. On six, VASP's r²SCAN was within 3% of our DFT code's in the work of separation, and in the energy within 4%, or 0.003 J/m² for a twin of 0.02.", "doubts": ["Its work of separation is an upper bound, as a larger repeat or a further search may find a weaker cut."], "geometry": {"relation": "The upper grain is the lower one turned by 180° about the boundary's normal.", "disorientation_deg": 44.4, "lower_grain's_directions": {"x": "[11-2]", "y": "[132]"}, "r²SCAN_lattice_constants_A": [4.586, 4.586, 4.586], "in_series": ["symmetric tilt about [11-2], at 44.4° (the tilt angle, which is 0° on (1-10))"]}, "boundary_energy_J_m2": {"r²SCAN": 2.143, "PBEsol": 2.443, "RPBE": 1.92}, "work_of_separation_J_m2": {"r²SCAN": 2.62, "PBEsol": 2.75, "RPBE": 2.02}, "agreement": "The methods agree on the sign of the boundary's energy, and span 24% of r²SCAN's value. The methods agree on the sign of the work of separation, and span 28% of r²SCAN's value.", "r²SCAN_plain_faces": {"about": "r²SCAN relaxed the perfect crystal's slab, 14 Å thick or more and in its smallest repeat, at the flat cut on this plane that the potential found weakest. Where the grains' planes differ, it's the mean of their two slabs. The work to those faces is the work of that cleaving less the boundary's energy.", "work_of_cleaving_the_perfect_crystal_J_m2": 4.78, "work_of_separation_to_those_faces_J_m2": 2.64}, "r²SCAN_form": {"about": "A bond joins unlike atoms within 2.87 Å, so any between like atoms go uncounted. An atom is disturbed if its nearest shells, of twelve or more atoms, lie, as a root mean square, over a tenth of the shortest bond from their places in either grain. A hole's radius is the distance from its middle to the nearest nucleus. Counts are for one boundary.", "excess_volume_A3_per_A2": 0.64, "repeat_in_coincidence_cells": 1, "repeat's_area_A2": 48.2, "the_boundary's_plane_is": "a glide plane", "disturbed_atoms_per_nm2": 49.8, "net_bonds_missing_per_nm2": 20.8, "bonds_cut_in_separation_per_nm2": 8.3, "shortest_distances_A": {"bicrystal": {"N–N": 2.96, "N–Zr": 2.14, "Zr–Zr": 3.01}, "bulk": {"N–N": 3.24, "N–Zr": 2.29, "Zr–Zr": 3.24}}, "roomiest_hole's_radius_A": {"bicrystal": 2.15, "bulk": 1.99}}, "r²SCAN_sites": {"about": "The 12 most disturbed of the boundary's unlike sites, and then the bulk's.", "columns": ["element", "height_over_the_boundary_A", "in_each_repeat", "bonds", "shortest_bond_A", "mean_bond_A", "voronoi_volume_A3", "bader_charge_e"], "rows": [["N", 0.74, 2, 4, 2.14, 2.16, 14.0, -1.77], ["Zr", 0.75, 2, 4, 2.18, 2.24, 15.1, 1.45], ["Zr", 0.86, 2, 5, 2.14, 2.28, 13.9, 2.01], ["N", 0.95, 2, 5, 2.18, 2.3, 14.0, -1.92], ["Zr", 1.47, 2, 5, 2.17, 2.27, 13.5, 2.13], ["N", 1.64, 2, 5, 2.17, 2.25, 13.1, -1.91], ["N", 2.15, 2, 5, 2.21, 2.28, 13.6, -1.82], ["Zr", 2.19, 2, 5, 2.22, 2.3, 14.1, 1.44], ["Zr", 2.51, 2, 6, 2.15, 2.26, 11.5, 2.14], ["N", 2.57, 2, 6, 2.24, 2.29, 12.0, -1.98], ["Zr", 2.97, 2, 6, 2.24, 2.31, 12.3, 2.01], ["N", 3.08, 2, 6, 2.22, 2.32, 12.3, -1.94], ["Zr", "bulk", null, 6, 2.29, 2.29, 12.1, 1.98], ["N", "bulk", null, 6, 2.29, 2.29, 12.1, -1.98]]}, "r²SCAN_other_forms": [{"repeat_in_coincidence_cells": 1, "boundary_energy_J_m2": 2.286, "excess_volume_A3_per_A2": 0.67}, {"repeat_in_coincidence_cells": 2, "boundary_energy_J_m2": 2.335, "excess_volume_A3_per_A2": 0.76}], "r²SCAN_structure": {"about": "The relaxed bicrystal, in Cartesian Å. One boundary lies at z = 12.65, and the other at about 0.", "cell": [[5.617, 0.0, 0.0], [0.0, 8.579, 0.0], [0.0, 0.0, 25.291]], "atoms": ["N 1.72 0.95 0.74", "Zr 4.48 5.14 0.75", "Zr 5.46 2.02 0.86", "N 2.71 6.39 0.95", "Zr 0.97 7.63 1.47", "N 3.72 3.28 1.64", "N 4.70 0.34 2.15", "Zr 1.84 4.51 2.19", "Zr 2.80 1.53 2.51", "N 5.59 5.84 2.57", "Zr 3.72 7.07 2.97", "N 0.91 2.71 3.08", "N 1.83 8.25 3.49", "Zr 4.70 3.97 3.59", "Zr 0.02 0.94 4.06", "N 2.81 5.23 4.09", "Zr 0.89 6.43 4.55", "N 3.74 2.12 4.58", "N 4.67 7.66 5.05", "Zr 1.87 3.35 5.11", "Zr 2.81 0.28 5.56", "N 5.61 4.59 5.58", "Zr 3.74 5.82 6.06", "N 0.95 1.53 6.10", "N 1.86 7.05 6.55", "Zr 4.69 2.76 6.58", "N 2.81 3.99 7.07", "Zr 0.00 8.30 7.08", "Zr 0.94 5.23 7.54", "N 3.75 0.92 7.59", "N 4.69 6.46 8.07", "Zr 1.91 2.15 8.10", "N 0.00 3.35 8.56", "Zr 2.79 7.64 8.58", "Zr 3.73 4.61 9.06", "N 0.97 0.33 9.16", "N 1.90 5.87 9.56", "Zr 4.71 1.51 9.68", "N 2.84 2.73 10.08", "Zr 0.01 7.05 10.13", "Zr 0.97 4.06 10.46", "N 3.72 8.24 10.49", "N 4.70 5.29 11.01", "Zr 1.84 0.95 11.18", "N 0.10 2.19 11.69", "Zr 2.96 6.56 11.79", "Zr 3.94 3.44 11.89", "N 1.09 7.63 11.90", "N 3.90 7.63 13.39", "Zr 1.13 3.44 13.40", "Zr 0.16 6.56 13.50", "N 2.91 2.19 13.60", "Zr 4.64 0.95 14.11", "N 1.89 5.29 14.28", "N 0.92 8.24 14.80", "Zr 3.78 4.06 14.83", "Zr 2.82 7.05 15.16", "N 0.03 2.73 15.22", "Zr 1.90 1.51 15.61", "N 4.71 5.87 15.73", "N 3.78 0.33 16.13", "Zr 0.92 4.61 16.23", "Zr 5.60 7.64 16.71", "N 2.81 3.35 16.73", "Zr 4.72 2.15 17.19", "N 1.88 6.46 17.23", "N 0.94 0.92 17.70", "Zr 3.74 5.23 17.75", "Zr 2.81 8.30 18.21", "N 0.00 3.99 18.22", "Zr 1.88 2.76 18.71", "N 4.66 7.05 18.74", "N 3.76 1.53 19.19", "Zr 0.93 5.82 19.23", "N 2.80 4.59 19.72", "Zr 5.61 0.28 19.73", "Zr 4.68 3.35 20.18", "N 1.86 7.66 20.24", "N 0.93 2.12 20.71", "Zr 3.70 6.43 20.75", "N 5.61 5.23 21.20", "Zr 2.82 0.94 21.23", "Zr 1.89 3.97 21.70", "N 4.64 8.25 21.81", "N 3.72 2.71 22.21", "Zr 0.91 7.07 22.32", "N 2.78 5.84 22.72", "Zr 5.60 1.53 22.78", "Zr 4.65 4.51 23.10", "N 1.89 0.34 23.14", "N 0.91 3.28 23.65", "Zr 3.78 7.63 23.82", "N 5.52 6.39 24.34", "Zr 2.65 2.02 24.44", "Zr 1.68 5.14 24.54", "N 4.53 0.95 24.55"]}, "notes_on_the_results": {"doubts": ["In r²SCAN, PBEsol and RPBE the cleaved cell is spin-polarised."]}, "run_times": ["search for the boundary's low forms, on the learned potential NEP89 (in LAMMPS) and the learned potential PET-MAD, 2 runs: 370 to 402 s each on 16 vCPUs (AMD EPYC).", "r²SCAN relaxation of the bulk, in our DFT code (2 atoms): 17 s on 16 vCPUs (AMD EPYC).", "r²SCAN relaxation of one form of the boundary, with single points of it and of the perfect crystal, in our DFT code, 3 runs (96 to 100 atoms): 756 to 902 s each on 16 vCPUs (Intel Xeon).", "r²SCAN relaxation of one form of the boundary, with single points of it and of the perfect crystal, in our DFT code (192 atoms): 609 s on 32 vCPUs (Intel Xeon).", "r²SCAN single points of the bicrystal and the perfect crystal, in our DFT code (96 atoms): 34 s on one H100.", "search for the weakest cut, on the learned potential PET-MAD (96 atoms): 119 s on 16 vCPUs (AMD EPYC).", "r²SCAN relaxation and single point of the cleaved cell, in our DFT code (96 atoms): 186 s on one H100.", "PBEsol relaxation of the bulk, in our DFT code (2 atoms): 16 s on 16 vCPUs (AMD EPYC).", "PBEsol single points of the bicrystal and the perfect crystal, in our DFT code (96 atoms): 1,237 s on 16 vCPUs (Intel Xeon).", "PBEsol single point of the cleaved cell, in our DFT code (96 atoms): 72 s on one H100.", "RPBE relaxation of the bulk, in our DFT code (2 atoms): 15 s on 16 vCPUs (AMD EPYC).", "RPBE single points of the bicrystal and the perfect crystal, in our DFT code (96 atoms): 1,556 s on 16 vCPUs (Intel Xeon).", "RPBE single point of the cleaved cell, in our DFT code (96 atoms): 68 s on one H100.", "r²SCAN single points of the bicrystal and the perfect crystal, in our DFT code (96 atoms): 758 s on 16 vCPUs (AMD EPYC).", "r²SCAN single points of the bicrystal and the perfect crystal, in our DFT code (192 atoms): 2,296 s on 32 vCPUs (Intel Xeon).", "search for the perfect crystal's weakest flat cut, on the learned potential PET-MAD (56 atoms): 25 s on 8 vCPUs (Intel Xeon).", "r²SCAN relaxation and single point of the cleaved cell, in our DFT code (56 atoms): 3,290 s on 16 vCPUs (Intel Xeon)."]}